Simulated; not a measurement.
{"series": "Adsorption of the fluoromethanes on a free monolayer of WSe₂", "what_changes": "the number of F", "about": "These values are gathered from the members' own records, and the series may have further members that aren't given here. A pair of members is compared in the methods that have both. The methods disagree on it if two put it in opposite orders, each by more than any stated margin, and it's otherwise too close to tell if one is within that margin. Signs are counted likewise. A percentage is null where the mean size is within the margin. Agreement between methods doesn't show that they're right.", "quantities": [{"quantity": "adsorption energy, in eV", "methods_and_checks": ["Plane-wave PAW DFT, with one adsorbate in a periodic slab's cell. A learned potential proposed the poses, r²SCAN+rVV10 relaxed the best, and the other functionals took its lowest structure, which they relaxed again on metals and left as it was elsewhere, so another form may be lower in them. Each value is for the lowest structure found in which the adsorbate stays whole, counted from the clean slab and the free adsorbate, and is negative for binding. A member that reacted in every start, or in effect in its lowest structure, is missing. Reactions weren't searched for and no barrier was calculated, so a member with no remark on a lower product may be only metastable too. Members can also differ in their cell, as each one's coverage shows, and unlike surfaces in their slab's thickness and in how fully they're ended."], "members": [{"member": "CH4", "note": "0.7 per nm²; no bond to the surface; its class is unchecked against measurements", "r²SCAN+rVV10": -0.12, "rev-vdW-DF2": -0.11, "RPBE-D3": -0.15, "HSE06-D3": -0.18, "ωB97M-V": -0.14}, {"member": "CHF3", "note": "0.7 per nm²; no bond to the surface; its class is unchecked against measurements", "r²SCAN+rVV10": -0.19, "rev-vdW-DF2": -0.15, "RPBE-D3": -0.17, "HSE06-D3": -0.21, "ωB97M-V": -0.2}, {"member": "CF4", "note": "0.7 per nm²; no bond to the surface; its class is unchecked against measurements", "r²SCAN+rVV10": -0.18, "rev-vdW-DF2": -0.14, "RPBE-D3": -0.13, "HSE06-D3": -0.18, "ωB97M-V": -0.19}], "agreement": {"margin": 0.05, "all methods": {"on_each_member's_sign": {"agree": 3, "disagree": 0}, "on_each_pair's_order": {"agree": 0, "disagree": 0, "too_close_to_tell": 3}}, "rev-vdW-DF2 against r²SCAN+rVV10": {"on_each_member's_sign": {"agree": 3, "disagree": 0}, "on_each_pair's_order": {"agree": 0, "disagree": 0, "too_close_to_tell": 3}, "mean_difference": 0.03, "mean_absolute_difference_as_percent_of_the_mean_size": 18.4, "mean_absolute_difference_in_changes_between_members_as_percent_of_their_mean_size": null}, "RPBE-D3 against r²SCAN+rVV10": {"on_each_member's_sign": {"agree": 3, "disagree": 0}, "on_each_pair's_order": {"agree": 0, "disagree": 0, "too_close_to_tell": 3}, "mean_difference": 0.0133, "mean_absolute_difference_as_percent_of_the_mean_size": 20.4, "mean_absolute_difference_in_changes_between_members_as_percent_of_their_mean_size": null}, "HSE06-D3 against r²SCAN+rVV10": {"on_each_member's_sign": {"agree": 3, "disagree": 0}, "on_each_pair's_order": {"agree": 0, "disagree": 0, "too_close_to_tell": 3}, "mean_difference": -0.0267, "mean_absolute_difference_as_percent_of_the_mean_size": 16.3, "mean_absolute_difference_in_changes_between_members_as_percent_of_their_mean_size": null}, "ωB97M-V against r²SCAN+rVV10": {"on_each_member's_sign": {"agree": 3, "disagree": 0}, "on_each_pair's_order": {"agree": 1, "disagree": 0, "too_close_to_tell": 2}, "mean_difference": -0.0133, "mean_absolute_difference_as_percent_of_the_mean_size": 8.2, "mean_absolute_difference_in_changes_between_members_as_percent_of_their_mean_size": null}}}]}